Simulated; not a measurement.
{"formula": "ScSnF7", "space_group": "P2_1", "property": "effective masses", "method": {"name": "r²SCAN without spin–orbit coupling or phonons, as the bare bands' conductivity masses, averaged over each edge's carriers at 300 K", "program": "The DFT code and BoltzTraP2 26.3.1", "known_error": "We have no test on bands as narrow as its holes', whose masses depend strongly on the functional, and whose real carriers often hop as small polarons, while in our tests the electrons' masses of 12 semiconductors were 8% off HSE06's."}, "notes": ["A carrier's mass is the harmonic mean over directions.", "The distance to the next band is the least at one k-point, among the states within 0.1 eV of the edge.", "Values are capped at 50 mₑ. A heavier mass is only rough, and the interpolation's noise can make it far too light.", "The remaining notes are on the crystal's structure and ground state.", "The gap of a halide in r²SCAN is typically 25 to 35% too narrow, by our tests."], "values": {"electron_mass_mₑ": 1.2, "electron_masses_by_direction_mₑ": {"along b": 1.0, "at 15° from c": 1.1, "at 15° from the normal to the bc plane": 1.6}, "electron_density_of_states_mass_mₑ": 1.1, "effective_density_of_conduction_states_at_300_K_per_cm3": 2.9e+19, "conduction_bottom_at": "Γ", "distance_to_the_next_conduction_band_eV": 0.43, "hole_mass_mₑ": 14, "hole_masses_by_direction_mₑ": {"along b": 5.3, "at 21° from a": 43, "at 4° from [101]": "over 50"}, "hole_density_of_states_mass_mₑ": 12, "effective_density_of_valence_states_at_300_K_per_cm3": 1.1e+21, "valence_top_at": "Γ", "distance_to_the_next_valence_band_eV": 0.05}, "structure": {"cell": {"a": 5.666, "b": 5.449, "c": 7.939, "beta": 104.25}, "sites": [["Sc", "2a", 0.1457, 0, 0.1868], ["Sn", "2a", 0.3229, -0.0012, 0.7289], ["F", "2a", 0.0205, 0.2567, 1.0009], ["F", "2a", 0.0421, 0.7745, 0.7009], ["F", "2a", 0.1199, 0.2972, 0.7126], ["F", "2a", 0.2743, 0.9902, 0.4772], ["F", "2a", 0.3831, 0.9777, 0.9811], ["F", "2a", 0.3828, 0.7041, 0.2529], ["F", "2a", 0.4529, 0.2168, 0.2626]], "relaxed_in": "r²SCAN", "starting_structure": "a guess, made by putting other elements into another crystal's structure, and relaxing or resizing it with learned potentials"}, "ground_state": {"method": "r²SCAN", "program": "dft", "energy_above_hull_meV_per_atom": 5, "magnetic_order": "none"}, "notes_on_the_results": {"notes": ["Holes, whose edge lies at Γ: 5.30 mₑ along b, 42.8 at 21° from a and 110 at 4° from [101], with a harmonic mean of 13.6. Their density-of-states mass, with all bands and valleys, is 12.4 mₑ. At the edge's own wavevector, the next band lies 0.17 eV lower. Among the states within 0.1 eV of the edge, that vertical distance falls to about 0.05 eV.", "The remaining notes are on the crystal's structure and ground state.", "The crystal lies 5 meV per atom above another structure of this formula, one built by analogy with a form of SmSnF₇, in space group P2_1/c."]}, "run_times": {"this_property": ["r²SCAN single point with band energies, 5 runs (18 atoms, 36 k-points): from 14 s (bands at 73 k-points) to 24 s (bands at 320 k-points) on 16 vCPUs (AMD EPYC), summing to 99 s.", "r²SCAN single point with band energies (18 atoms, 36 k-points, bands at 1 k-point): 13 s on 4 vCPUs (AMD EPYC).", "BoltzTraP2, band interpolation and Boltzmann transport (18 atoms, 7 bands, 319 irreducible k-points): 5 s on 4 vCPUs (Intel Xeon).", "Together these used 28 vCPU-minutes."]}}